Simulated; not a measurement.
{"material": "Imm2 Cu₂SnTe₃(010) on Pa-3 PtAs₂(110)", "family": "metals on semiconductors and insulators", "design": {"substrate": "PtAs2", "film": "Cu2SnTe3", "fit": 1}, "method": "One abrupt interface between two stoichiometric slabs in vacuum, at 0 K, with the film strained to the substrate. Indices are on the axes of each space group's standard setting. Each crystal was relaxed beforehand in r²SCAN+rVV10 in VASP. The learned potential PET-MAD ranked its faces and endings, and with D3 chose the arrangement, and but for magnetic metals and some other magnets set the film's thinning and inner displacements and each slab's far face, which DFT holds as they are. r²SCAN+rVV10 in our DFT code (PAW, 480 eV, dipole correction) relaxed up to 6 Å on each side of the interface, and the same atoms of each slab alone, for up to three pairs of endings. The values are those of the pair with the highest work of separation less the cost of its two cuts, which is the potential's less what the bare slabs gain in DFT. Band edges are those of the unstrained bulk crystals in HSE06, plus any spin–orbit shift, lined up by the atoms' potentials in each slab's middle, and followed to the interface along any field there. The spin–orbit shifts of PtAs₂ are from r²SCAN in VASP.", "check_against_measurements": {"summary": "The barriers were compared with published measurements on 249 pairs, whatever face was measured and with a pair's two barriers related by its measured gap, and were 0.45 eV off for electrons and 0.53 for holes (root mean square), with the largest misses on wide gaps. Their differences between two substrates under one metal beat predicting none, though for electrons only narrowly without the gaps of over 5 eV, but those between two metals on one substrate didn't: they were 0.44 eV off against 0.38, though 70% of those measured at 0.2 eV or more had the right sign. The works were compared with those of 62 pairs, mostly from liquid drops on ceramics or glass and then raised by 28% (the median by which the solid metals' calculated surface energies exceed their liquids' measured surface tensions), and were 0.76 J/m² too high on average, most of all on nitrides, SiC and diamond, and their differences were worse than predicting none (1.04 against 0.54 J/m²). The dipole is unchecked. Where two metals' barriers were calculated to differ by 0.65 eV or more, the measured difference was typically a third of that, so a ranking of metals is the calculation's, and may not hold in real contacts. The 25 electron barriers that were calculated at 0.6 eV or less, with 1.5 eV or more for holes, were 0.5 eV too low on average. About a fifth of the library was added after this comparison: most of its magnets, ordered alloys and semimetals, every crystal of over 24 atoms, and those with Pr, Nd or a noble gas. Eleven electron barriers with those metals, seven of them Cr's, were then 0.77 eV off, or 0.43 without Cr on BN, which was 2.2 eV too low. Three more were stopped unfinished.", "properties": {"electron barrier": {"bar": "missed, with an error in a change of substrate of 0.63 eV, against a bar of 0.40 and 1.31 for predicting no change", "least_change_taken_as_resolved": "0.65 eV"}, "hole barrier": {"bar": "missed, with an error in a change of substrate of 0.80 eV, against a bar of 0.40 and 1.71 for predicting no change", "least_change_taken_as_resolved": "0.8 eV"}}, "failed": {"a barrier's change between two metals on one substrate": "an error of 0.44 eV, against a bar of 0.40 and 0.38 for predicting no change", "work of separation": "an error in a change of 1.04 J/m², against a bar of 0.45 and 0.54 for predicting no change"}}, "known_limit": "Against measurements of liquid metals on crystals with a gap, this method's works of separation did worse than predicting no change. They are those of ideal, clean faces, and can be many times the measured ones, above all on diamond, SiC and nitrides.", "warnings": ["Nothing tests how far the two crystals would react in time, or whether this interface could be grown. Other faces, endings or oxygen contents can give very different values."], "caution": "Some of these results are doubtful; see the notes after them.", "substrate": {"formula": "PtAs2", "space_group": "Pa-3", "lattice_lengths_A": [5.996, 5.996, 5.996], "face": "(110)", "cells_in_the_ending": 1, "outer_planes_before_relaxing": "As, Pt₂As₂ at 1.0 Å, As₂ at 2.0 Å (the cut goes through a plane of As₂, and leaves it partly filled, with As)", "on_the_relaxed_bare_face": "each element's outermost atom lies at a depth of 0.0 Å for As and 1.1 Å for Pt", "hse06_gap_eV": 0.64, "r2scan_rvv10_gap_without_spin_orbit_coupling_eV": 0.44, "spin_orbit_coupling_included": true, "bare_ionisation_energy_eV": 5.22, "bare_electron_affinity_eV": 4.58}, "film": {"formula": "Cu2SnTe3", "space_group": "Imm2", "lattice_lengths_A": [4.349, 12.919, 6.039], "face": "(010)", "cells_in_the_ending": 1, "outer_planes_before_relaxing": "CuTe, SnTe at 2.3 Å", "on_the_relaxed_bare_face": "each element's outermost atom lies at a depth of 0.0 Å for Te, 0.8 Å for Cu and 2.4 Å for Sn", "note": "The lattice lengths are the unstrained crystal's, and the bare levels the strained film's.", "bare_work_function_eV": 4.41}, "fit": "2 cells of Cu₂SnTe₃(010) on 1 of PtAs₂(110), with [001] along [001], in 50.8 Å² and 90 atoms; the film is strained by −0.7% and −2.5% in the plane and +1.4% along its normal", "values": {"electron_barrier_eV": 0.4, "hole_barrier_eV": 0.24, "work_of_separation_J_per_m2": 1.17, "shortest_distance_across_A": 2.39, "interface_dipole_eV": -0.57}, "standard_errors": {}, "definitions": {"electron_barrier_eV": "The substrate's conduction edge less the Fermi level.", "hole_barrier_eV": "The Fermi level less the substrate's valence edge.", "work_of_separation_J_per_m2": "The energy to part the interface into two relaxed slabs, with the film still strained.", "shortest_distance_across_A": "The shortest distance between an atom of the substrate and one of the film.", "interface_dipole_eV": "How far joining raises the film's levels against the substrate's, from where a common vacuum level puts them."}, "search": ["the learned potential PET-MAD, with D3's dispersion, relaxed 32 placings, and has a work of separation of 1.26 J/m² for this one", "PtAs₂ ends, before relaxing and in one cell of its face, in As, Pt₂As₂ at 1.0 Å, As₂ at 2.0 Å (the cut goes through a plane of As₂, and leaves it partly filled, with As)", "Cu₂SnTe₃ ends, before relaxing and in one cell of its face, in CuTe, SnTe at 2.3 Å"], "other_endings": [], "bonding": "shortest distance across 2.39 Å (Cu–As, the film's atom first); contacts within 1.17 times their covalent radii and 0.7 Å of both atoms' shortest: Cu–As 7.9 per nm² at 2.39–2.51 Å, Te–Pt 3.9 per nm² at 2.65–2.67 Å", "structure": {"cell_A": [[5.996, 0.0, 0.0], [0.0, 8.479, 0.0], [0.0, 0.0, 50.4]], "symbols": "As Pt Pt As As As As Pt Pt As As As As Pt Pt As As As As Pt Pt As As As As Pt Pt As As As As Pt Pt As As As As Pt Pt As As As As Pt Pt As As As As Pt Pt As As As As Pt Pt As As As As Pt Pt As As As Te Cu Sn Te Cu Te Te Cu Sn Te Cu Te Te Cu Sn Te Cu Te Te Cu Sn Te Cu Te", "substrate_atoms": 66, "positions_from_the_learned_potential_A": [[3.77, 0.87, 7.32], [0.06, 4.23, 8.45], [5.86, 0.21, 8.41], [2.27, 5.17, 8.13], [3.79, 3.2, 8.36], [2.26, 0.06, 9.12], [5.27, 6.43, 9.23], [2.99, 2.12, 10.49], [3.0, 6.35, 10.28], [5.27, 1.18, 10.51], [0.74, 3.08, 10.41], [0.68, 6.37, 11.27], [3.68, 4.28, 11.53], [6.0, 8.45, 12.53], [5.99, 4.26, 12.49], [2.3, 0.93, 12.54], [3.69, 7.46, 12.48], [2.3, 4.24, 13.49], [5.3, 2.12, 13.64], [3.0, 6.36, 14.63], [3.0, 2.12, 14.63], [5.3, 5.37, 14.63], [0.7, 7.35, 14.63], [0.7, 2.12, 15.61], [3.7, 0.0, 15.76], [0.0, 4.24, 16.75], [0.0, 0.0, 16.75], [2.3, 5.23, 16.75], [3.7, 3.25, 16.75], [2.3, 0.0, 17.73], [5.3, 6.36, 17.88], [3.0, 2.12, 18.87], [3.0, 6.36, 18.87], [5.3, 1.13, 18.87], [0.7, 3.11, 18.87], [0.7, 6.36, 19.85], [3.7, 4.24, 20.0], [0.0, 0.0, 20.99], [0.0, 4.24, 20.99], [2.3, 0.99, 20.99], [3.7, 7.49, 20.99], [2.3, 4.24, 21.97], [5.3, 2.12, 22.12], [3.0, 6.36, 23.11], [3.0, 2.12, 23.11], [5.3, 5.37, 23.11], [0.7, 7.35, 23.11], [0.7, 2.12, 24.09], [3.7, 0.0, 24.24], [0.0, 4.24, 25.22], [0.01, 0.01, 25.23], [2.31, 5.2, 25.21], [3.7, 3.24, 25.24], [2.31, 0.01, 26.2], [5.3, 6.36, 26.34], [3.0, 2.12, 27.37], [2.99, 6.36, 27.3], [5.32, 1.15, 27.38], [0.72, 3.13, 27.35], [0.71, 6.4, 28.3], [3.74, 4.23, 28.51], [5.94, 8.46, 29.42], [0.09, 4.29, 29.41], [2.23, 1.03, 29.56], [3.62, 7.5, 29.4], [2.31, 4.29, 30.45], [2.44, 2.26, 43.08], [1.33, 0.14, 42.33], [3.67, 2.27, 40.63], [5.55, 4.38, 40.55], [0.87, 4.38, 38.35], [2.24, 2.26, 38.24], [5.23, 4.4, 36.39], [3.88, 2.27, 36.28], [0.69, 0.2, 34.09], [2.58, 2.28, 34.05], [3.24, 2.22, 31.45], [4.95, 0.17, 31.9], [2.44, 6.5, 43.08], [1.33, 4.38, 42.33], [3.67, 6.5, 40.63], [5.55, 0.14, 40.55], [0.87, 0.14, 38.35], [2.24, 6.5, 38.24], [5.23, 0.13, 36.42], [3.82, 6.51, 36.22], [0.74, 4.4, 34.07], [2.54, 6.54, 33.97], [3.44, 6.33, 31.49], [5.05, 4.25, 31.86]], "relaxed_positions_A": [[3.77, 0.87, 7.32], [0.06, 4.23, 8.45], [5.86, 0.21, 8.41], [2.27, 5.17, 8.13], [3.79, 3.2, 8.36], [2.26, 0.06, 9.12], [5.27, 6.43, 9.23], [2.99, 2.12, 10.49], [3.0, 6.35, 10.28], [5.27, 1.18, 10.51], [0.74, 3.08, 10.41], [0.68, 6.37, 11.27], [3.68, 4.28, 11.53], [6.0, 8.45, 12.53], [5.99, 4.26, 12.49], [2.3, 0.93, 12.54], [3.69, 7.46, 12.48], [2.3, 4.24, 13.49], [5.3, 2.12, 13.64], [3.0, 6.36, 14.63], [3.0, 2.12, 14.63], [5.3, 5.37, 14.63], [0.7, 7.35, 14.63], [0.7, 2.12, 15.61], [3.7, 0.0, 15.76], [0.0, 4.24, 16.75], [0.0, 0.0, 16.75], [2.3, 5.23, 16.75], [3.7, 3.25, 16.75], [2.3, 0.0, 17.73], [5.3, 6.36, 17.88], [3.0, 2.12, 18.87], [3.0, 6.36, 18.87], [5.3, 1.13, 18.87], [0.7, 3.11, 18.87], [0.7, 6.36, 19.85], [3.7, 4.24, 20.0], [0.0, 0.0, 20.99], [0.0, 4.24, 20.99], [2.3, 0.99, 20.99], [3.7, 7.49, 20.99], [2.3, 4.24, 21.97], [5.3, 2.12, 22.12], [3.0, 6.36, 23.11], [3.0, 2.12, 23.11], [5.3, 5.37, 23.11], [0.7, 7.35, 23.11], [0.7, 2.12, 24.09], [3.7, 0.0, 24.24], [0.0, 4.24, 25.22], [0.0, 0.0, 25.23], [2.3, 5.22, 25.22], [3.69, 3.25, 25.23], [2.3, 0.0, 26.2], [5.31, 6.36, 26.38], [2.99, 2.11, 27.36], [2.98, 6.36, 27.31], [5.3, 1.16, 27.36], [0.71, 3.12, 27.34], [0.72, 6.39, 28.38], [3.7, 4.22, 28.52], [5.94, 8.51, 29.41], [0.07, 4.24, 29.41], [2.24, 1.03, 29.53], [3.64, 7.51, 29.39], [2.27, 4.27, 30.5], [2.46, 2.28, 43.1], [1.35, 0.15, 42.34], [3.69, 2.28, 40.65], [5.57, 4.4, 40.57], [0.89, 4.39, 38.37], [2.26, 2.28, 38.25], [5.25, 4.4, 36.41], [3.91, 2.27, 36.3], [0.7, 0.21, 34.12], [2.64, 2.27, 34.07], [3.26, 2.19, 31.4], [4.97, 0.09, 31.89], [2.46, 6.52, 43.1], [1.35, 4.39, 42.34], [3.69, 6.52, 40.65], [5.57, 0.16, 40.57], [0.89, 0.16, 38.37], [2.26, 6.52, 38.25], [5.24, 0.13, 36.46], [3.85, 6.51, 36.23], [0.76, 4.37, 34.07], [2.56, 6.54, 33.99], [3.39, 6.31, 31.45], [5.03, 4.25, 31.85]], "largest_force_eV_per_A": 0.022}, "notes_on_the_results": {"warnings": ["Alone, the slab of PtAs₂ has states deep in its gap, as a face that isn't fully reconstructed does. Its bare levels, the dipole and the work may therefore be far from a real surface's, and so may the line-up where the crystals hardly bond.", "Cu₂SnTe₃ has few states at its Fermi level, which its faces, strain or doping can therefore move, and it's calculated without spin–orbit coupling.", "The comparison with measurements had no search of the whole zone, and took every spin–orbit shift from r²SCAN, so it doesn't test how the edges of PtAs₂ are found here."]}, "run_times": ["structure search with the learned potential PET-MAD and D3 (90 atoms): 215 s on 16 vCPUs (Intel Xeon).", "r²SCAN+rVV10 potentials and edges of a bulk crystal in our DFT code (12 atoms): 6 s on 16 vCPUs (AMD EPYC).", "HSE06 band edges of a bulk crystal in our DFT code (12 atoms): 10 s on 16 vCPUs (AMD EPYC).", "r²SCAN+rVV10 relaxation of a slab in our DFT code, 3 runs (24 to 90 atoms): 43 to 675 s each on 16 vCPUs (Intel Xeon).", "r²SCAN+rVV10 single point of a slab in our DFT code (90 atoms): 555 s on 60 vCPUs (Intel Xeon).", "r²SCAN+rVV10 single point of a slab in our DFT code, 2 runs (24 to 66 atoms): 77 to 347 s each on 16 vCPUs (Intel Xeon).", "HSE06 band edges of PtAs₂, at listed points and over the zone, in our DFT code (12 atoms): 17 s on 16 vCPUs (AMD EPYC)."]}